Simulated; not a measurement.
{"property": "nucleation of a metal on a surface: a small cluster, flat against heaped", "metal": "Rh", "atoms": 5, "substrate": "α-cristobalite SiO₂(101) with 4.9 Si–CH₃ per nm²", "series": ["Rh clusters on α-cristobalite SiO₂(101) with 4.9 Si–CH₃ per nm², by the number of atoms", "Clusters of 5 atoms on α-cristobalite SiO₂(101) with 4.9 Si–CH₃ per nm², by the metal", "Clusters of 5 Rh atoms, by the substrate"], "slab": "The slab was cut from the bulk crystal, with two sheets of tetrahedra. Its lowest layers are held at the bulk's places, and their cut bonds are capped with H. Its top was annealed with the learned potential PET-MAD-S 1.6, and r²SCAN+rVV10 then chose among several forms. Its cell has 128 atoms.", "method": "Plane-wave PAW DFT, with a dipole correction, a 2×2 k-mesh and 0.03 eV of Gaussian smearing, from which the energies are extrapolated to none. r²SCAN+rVV10 (cutoff 570 eV) chose the structures. PBEsol (510 eV) and rev-vdW-DF2 (510 eV) relaxed those again wherever they give a value, with no wider search. All are on r²SCAN+rVV10's lattice. In the DFT code each final energy had a search for lower electronic states with collinear spins, which doesn't try every magnetic order. There is no spin–orbit, zero-point or thermal term, and no vibrations were calculated. The free atom is in each method's lowest state, which needn't be the real atom's.", "search": "The learned potentials PET-MAD-S v1.6.0 and PET-OMat-S v1.0.0 (with D3) and a third one relaxed 522 random, grown and altered starts, and any that split or came within 4.3 Å of its periodic image was dropped. r²SCAN+rVV10 at 450 eV on a 1×1 k-mesh shifted off Γ began to relax 16 of their low structures, and went on with 6, of which 3 had the full settings. A potential also chose some of the relaxations' steps, but every structure here ends on DFT's own forces (at most 0.06 eV/Å, or 0.08 in the other relaxed methods).", "definitions": "A cluster is heaped if an atom sits on top of others, or stands over 1.2 Å above one and clearly further from the slab, so an upright one counts. Any other is called flat, and can be tilted, puckered or even three-dimensional. Either may be a saddle. One under which a bond of the slab has parted counts apart, as reacted. Reactions, alloying and defects weren't searched for. But for their difference, the energies are of the lower of flat and heaped, and a positive binding is a gain.", "known_errors": "This method missed our own marks against measurements. In r²SCAN+rVV10, dimers' binding on metals had a median error of 47% (0.09 eV; always guessing the measured median gives 34%), too strong in 6 of 14, with the right sign in 10 of 11 changes over 0.1 eV. Lone atoms' binding, nearly all on metals, had a median error of 26% (0.53 eV; always guessing the measured median gives 15%), too strong in 21 of 26, with the right sign in 48 of 62 changes over 0.1 eV. Whether the flat cluster of six is the lower gave the observed wetting in 50 of 59 pairs, and wrongly said 'wets' in 9 and 'does not wet' in 0, while guessing that metals alone are wetted gets 50. No nitride, silica or passivated face was among these. A search of twice the effort from another seed, on 25 random pairs of this sort, ended over 0.1 eV lower for 8 of 129 structures and as much higher for 1 (by at most 1.2 eV, or 11% of that one's binding against free atoms). It found 6 forms that the first hadn't, and missed 3. With a denser mesh (and a metal one layer thicker) or a wider sheet, the binding per atom of 12 clusters of four against free atoms moved by at most 0.09 eV (2%). Heaped less flat moved by at most 0.11 eV (10% of its mean size), but for one case whose new search missed the lowest heap, by 2.0 eV.", "doubts": ["Some of these results are doubtful; see the notes after them."], "energies_eV": {"binding per atom, against lone adatoms": {"r²SCAN+rVV10": 1.41, "PBEsol": 1.3, "rev-vdW-DF2": 1.61}, "binding of the last atom, against a lone adatom": {"r²SCAN+rVV10": 2.06, "PBEsol": 1.7, "rev-vdW-DF2": 2.15}, "energy per atom over the bulk metal": {"r²SCAN+rVV10": 2.83, "PBEsol": 2.92, "rev-vdW-DF2": 2.79}, "binding per atom, against free atoms": {"r²SCAN+rVV10": 2.96, "PBEsol": 3.75, "rev-vdW-DF2": 3.32}, "binding against two clusters, of 3 and 2 atoms": {"r²SCAN+rVV10": 3.97, "PBEsol": 4.07, "rev-vdW-DF2": 4.25}}, "agreement_on_the_sign": {"binding per atom, against lone adatoms": "all 3 methods agree"}, "forms_not_found": {"flat": "Of the flat structures that r²SCAN+rVV10 followed, 1 became heaped and 1 reacted with the surface."}, "reacted_over_the_lowest_intact_in_r²SCAN+rVV10_eV": -0.45, "structures_in_r²SCAN+rVV10": {"surface_cell_ang": [[12.86, 0.0], [-2.05, 12.69]], "heaped": {"shape": "three-dimensional", "raised_atoms": 2, "distances_between_neighbours_ang": [2.37, 2.37, 2.38, 2.49, 2.49, 2.49, 2.58, 2.61], "each_atom's_nearest_in_the_slab_ang": ["H 2.92", "H 1.87, O 2.37, C 2.51", "H 1.98, H 2.02, C 2.41", "H 3.24", "H 2.30, O 2.41"], "heights_over_the_clean_slab's_highest_atom_but_H_ang": [2.83, 0.5, 1.3, 2.49, 0.15], "largest_move_of_a_slab_atom_but_H_ang": 0.33, "bader_charge_e": 0.07, "atoms'_Hirshfeld_moments_muB": [0.8, 0.5, 0.7, 1.6, 1.4], "moment_of_the_cell_muB": 5.0, "highest_filled_and_lowest_empty_level_on_the_mesh_from_the_vacuum_eV": [-3.58, -3.02], "binding_within_the_cluster_lifted_off_and_frozen_eV": 13.02, "binding_of_that_frozen_cluster_to_the_slab_eV": 1.8, "distance_to_its_periodic_image_ang": 10.7, "atoms_from_its_middle_ang": ["Rh 0.56 -0.84 1.38", "Rh 0.69 -1.28 -0.95", "Rh 1.09 1.05 -0.15", "Rh -1.19 0.72 1.03", "Rh -1.15 0.36 -1.31"], "nearest_slab_atoms_ang": ["H 0.00 -2.97 -0.55", "H 0.68 2.43 -1.51", "H 2.42 1.82 -1.45", "H -3.13 -0.80 -1.07", "O 1.28 -1.83 -3.19", "C 1.69 2.46 -2.00", "O -2.39 1.25 -3.16", "C -0.06 -3.61 -1.49", "Si -0.02 -2.84 -3.17", "C -4.04 -0.36 -1.51", "H 0.76 -4.34 -1.42", "H 2.07 3.48 -1.93", "Si -3.75 0.32 -3.20", "H -4.38 0.42 -0.83", "O 0.03 1.41 -4.17", "O -1.36 -2.04 -3.60", "H -1.00 -4.15 -1.34", "Si -1.44 2.06 -4.22"]}, "reacted": {"shape": "three-dimensional", "distances_between_neighbours_ang": [2.34, 2.41, 2.46, 2.5, 2.52, 2.58, 2.59, 2.64], "each_atom's_nearest_in_the_slab_ang": ["C 2.03, Si 2.23", "H 3.31", "H 1.98, O 2.38", "O 2.35", "H 1.79, C 2.41"], "heights_over_the_clean_slab's_highest_atom_but_H_ang": [0.57, 2.14, -0.11, 0.27, 0.33], "slab_bonds_parted": {"C–Si": 1}, "largest_move_of_a_slab_atom_but_H_ang": 1.6, "bader_charge_e": -0.14, "atoms'_Hirshfeld_moments_muB": [0.3, 1.5, 1.2, 1.4, 0.5], "moment_of_the_cell_muB": 5.0, "highest_filled_and_lowest_empty_level_on_the_mesh_from_the_vacuum_eV": [-3.98, -3.3], "distance_to_its_periodic_image_ang": 9.5, "atoms_from_its_middle_ang": ["Rh 0.11 -1.80 -0.07", "Rh 0.03 0.32 1.50", "Rh -0.12 1.58 -0.75", "Rh 1.68 0.14 -0.37", "Rh -1.71 -0.24 -0.32"], "nearest_slab_atoms_ang": ["H -3.03 0.77 0.35", "H 1.19 3.04 -0.44", "C -0.36 -3.77 -0.15", "Si 0.62 -1.65 -2.24", "O 2.15 -0.95 -2.40", "O -1.70 2.37 -2.35", "C -3.64 1.19 -0.54", "H -2.59 -2.49 -0.73", "H 0.59 -4.27 0.05", "H -1.06 -3.99 0.66", "H -0.76 -4.15 -1.09", "C 1.71 3.60 -1.26", "Si -3.07 1.46 -2.29", "H 4.60 -0.48 -0.74", "H -4.58 0.64 -0.55", "O -0.43 -0.73 -3.11", "O 2.89 1.49 -2.91", "O 0.57 2.47 -3.66", "O -2.92 0.12 -3.19", "H -4.24 -1.95 -1.18", "H -3.84 2.19 -0.15", "Si 1.98 2.83 -2.93", "C -3.56 -2.81 -1.15", "H 1.18 4.54 -1.40", "Si -0.90 3.12 -3.56", "Si 2.87 -0.02 -3.51", "O 0.75 -2.97 -3.19"]}}, "lone_adatom": {"binding_against_the_free_atom_eV": {"r²SCAN+rVV10": 1.56, "PBEsol": 2.45, "rev-vdW-DF2": 1.71}, "in_r²SCAN+rVV10": {"each_atom's_nearest_in_the_slab_ang": ["H 1.77, H 1.94, O 2.28, C 2.30, C 2.54"], "heights_over_the_clean_slab's_highest_atom_but_H_ang": [-0.85], "largest_move_of_a_slab_atom_but_H_ang": 0.21, "bader_charge_e": 0.11, "atoms'_Hirshfeld_moments_muB": [0.8], "moment_of_the_cell_muB": 1.0, "highest_filled_and_lowest_empty_level_on_the_mesh_from_the_vacuum_eV": [-3.98, -2.23]}}, "free_atom's_unpaired_electrons": {"r²SCAN+rVV10": 3.0, "PBEsol": 3.0, "rev-vdW-DF2": 3.0, "HSE06+D3(BJ)": 3.0}, "bulk_metal_cohesive_energy_eV": {"r²SCAN+rVV10": 5.79, "PBEsol": 6.67, "rev-vdW-DF2": 6.11}, "clean_slab_in_r²SCAN+rVV10": {"band_edges_from_the_vacuum_on_a_2x2_mesh_through_Gamma_eV": [-7.33, -0.64]}, "other_runs": "Those of the lone adatom, the clean slab and the other references are in this pair's record of two atoms, and each smaller cluster's in its own.", "notes_on_the_results": {"doubts": ["The lone adatom lies 0.8 Å below the slab's highest atom but H, and so in the surface or a hollow of it.", "The lone adatom is only metastable. A separate search found one that stretches or opens a bond of the surface, and is more strongly bound by 0.28 eV in PBEsol (10% of its binding), 0.40 eV in rev-vdW-DF2 (19% of its binding) and 0.54 eV in r²SCAN+rVV10 (26% of its binding).", "With 2, 3, 4 and 5 Rh a reacted structure lies lower in r²SCAN+rVV10, so the intact ones that the energies use are only metastable."]}, "run_times": ["relaxations with a learned potential, and not DFT, 4 runs (133 atoms): 1 to 36 s each on one shared H100.", "search for a cluster's structures on the learned potential PET-MAD-S v1.6.0 (133 atoms): 836 s on 8 vCPUs (Intel Xeon).", "search for a cluster's structures on the learned potential PET-OMat-S v1.0.0 (133 atoms): 978 s on 8 vCPUs (Intel Xeon).", "r²SCAN+rVV10 points of a first look at a cluster (first steps chosen on PET-MAD-S v1.6.0, corrected to them), in the DFT code, 5 runs (133 atoms): 266 to 735 s each on 8 vCPUs (AMD EPYC, AMD EPYC 9755, Intel Xeon).", "r²SCAN+rVV10 points of a first look at a cluster (first steps chosen on PET-OMat-S v1.0.0, corrected to them), in the DFT code, 6 runs (133 atoms): 356 to 1,198 s each on 8 vCPUs (AMD EPYC 9755, Intel Xeon).", "r²SCAN+rVV10 points of a first look at a cluster, in the DFT code, 5 runs (133 atoms): 458 to 716 s each on 8 vCPUs (Intel Xeon).", "r²SCAN+rVV10 points that relax a cluster (first steps chosen on PET-MAD-S v1.6.0, corrected to them), in the DFT code, 2 runs (133 atoms): 465 to 1,741 s each on 8 vCPUs (AMD EPYC 9755, Intel Xeon).", "r²SCAN+rVV10 points that relax a cluster, in the DFT code, 3 runs (133 atoms): 304 to 1,220 s each on 8 vCPUs (AMD EPYC, Intel Xeon).", "r²SCAN+rVV10 points that relax a cluster (first steps chosen on PET-OMat-S v1.0.0, corrected to them), in the DFT code (133 atoms): 337 s on 8 vCPUs (Intel Xeon).", "r²SCAN+rVV10 points that relax a cluster, with the search for lower states, in the DFT code, 2 runs (133 atoms): 673 to 1,656 s each on 16 vCPUs (AMD EPYC, Intel Xeon).", "r²SCAN+rVV10 points that relax a cluster, with the search for lower states (first steps chosen on PET-OMat-S v1.0.0, corrected to them), in the DFT code (133 atoms): 1,541 s on 16 vCPUs (Intel Xeon).", "PBEsol points that relax a cluster, with the search for lower states, in the DFT code (133 atoms): 772 s on 16 vCPUs (AMD EPYC).", "rev-vdW-DF2 points that relax a cluster, with the search for lower states, in the DFT code (133 atoms): 573 s on 16 vCPUs (Intel Xeon 6975P-C).", "r²SCAN+rVV10 single points of a cluster lifted off its slab, with the search for lower states, in the DFT code (5 atoms): 584 s on 8 vCPUs (AMD EPYC 9755)."]}